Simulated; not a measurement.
{"material": "Cmcm La₃TaO₇(110) on I-42m Ag₂BaGeS₄(100)", "family": "junctions of semiconductors and insulators", "design": {"substrate": "Ag2BaGeS4", "film": "La3TaO7", "fit": 1}, "method": "One abrupt interface between two stoichiometric slabs in vacuum, at 0 K, with the film strained to the substrate. Indices are on the axes of each space group's standard setting. Each crystal was relaxed beforehand in r²SCAN+rVV10 in VASP. The learned potential PET-MAD ranked its faces and endings, and with D3 chose the arrangement, and but for magnetic metals and some other magnets set the film's thinning and inner displacements and each slab's far face, which DFT holds as they are. r²SCAN+rVV10 in our DFT code (PAW, 480 eV, dipole correction) relaxed up to 6 Å on each side of the interface, and the same atoms of each slab alone, for up to three pairs of endings. The values are those of the pair with the highest work of separation less the cost of its two cuts, which is the potential's less what the bare slabs gain in DFT. Band edges are those of the unstrained bulk crystals in HSE06, plus any spin–orbit shift from r²SCAN in VASP, lined up by the atoms' potentials in each slab's middle, and followed to the interface along any field there.", "check_against_measurements": {"summary": "The valence offsets were compared with published measurements on 103 pairs, whatever face was measured, and the conduction offsets on 40, many of them derived from measured gaps. They were 0.91 and 0.93 eV off (root mean square). Half of the valence offsets were within 0.38 eV, but 19 missed by over 1 eV, and the worst by 3.9 eV. Sorted afterwards, those with a face that is said to be made neutral by a partly filled plane, or with a warning of a field, did no better than predicting no change, and those with a gap of over 6 eV were about 1.2 eV off. The work and the dipole are unchecked. About a fifth of the library was added after this comparison: most of its magnets, ordered alloys and semimetals, every crystal of over 24 atoms, and those with Pr, Nd or a noble gas.", "properties": {"valence offset": {"bar": "missed, with a mean error in a change of 0.92 eV, against a bar of 0.35 and 1.76 for predicting no change", "least_change_taken_as_resolved": "0.95 eV"}, "conduction offset": {"bar": "missed, with a mean error in a change of 0.70 eV, against a bar of 0.35 and 1.42 for predicting no change", "least_change_taken_as_resolved": "0.95 eV"}}}, "known_limit": "Our DFT code often warns that a k-mesh, which is shifted off Γ, lacks the crystal's symmetry. For 107 bulk crystals with that warning, the HSE06 gaps were within 0.1 eV of VASP's. Its effect on the slabs is untested.", "warnings": ["Nothing tests how far the two crystals would react in time, or whether this interface could be grown. Other faces, endings or oxygen contents can give very different values."], "caution": "Some of these results are doubtful; see the notes after them.", "substrate": {"formula": "Ag2BaGeS4", "space_group": "I-42m", "lattice_lengths_A": [6.813, 6.813, 8.001], "face": "(100)", "cells_in_the_ending": 1, "outer_planes_before_relaxing": "S₂, Ag₂BaGe at 1.3 Å, S₂ at 2.6 Å", "on_the_relaxed_bare_face": "each element's outermost atom lies at a depth of 0.0 Å for S, 1.2 Å for Ge, 1.4 Å for Ag and 1.4 Å for Ba", "hse06_gap_eV": 1.63, "r2scan_rvv10_gap_without_spin_orbit_coupling_eV": 0.98, "spin_orbit_coupling_included": true, "bare_ionisation_energy_eV": 5.48, "bare_electron_affinity_eV": 3.85}, "film": {"formula": "La3TaO7", "space_group": "Cmcm", "lattice_lengths_A": [11.17, 7.529, 7.749], "face": "(110)", "cells_in_the_ending": 1, "outer_planes_before_relaxing": "O, La at 0.7 Å, La at 1.1 Å, O₃ at 1.8 Å (the cut goes through a plane of La₂, and leaves it partly filled, with La)", "on_the_relaxed_bare_face": "each element's outermost atom lies at a depth of 0.0 Å for O, 1.0 Å for La and 3.9 Å for Ta", "note": "The lattice lengths are the unstrained crystal's, and the bare levels the strained film's.", "hse06_gap_eV": 4.93, "r2scan_rvv10_gap_without_spin_orbit_coupling_eV": 3.94, "spin_orbit_coupling_included": true, "bare_ionisation_energy_eV": 5.75, "bare_electron_affinity_eV": 0.82}, "fit": "1 cell of La₃TaO₇(110) on 1 of Ag₂BaGeS₄(100), with [1-10] along [010], in 54.5 Å² and 122 atoms; the film is strained by +3.2% and +1.1% in the plane and −1.6% along its normal", "values": {"valence_offset_eV": -1.84, "conduction_offset_eV": 1.46, "work_of_separation_J_per_m2": 0.92, "shortest_distance_across_A": 2.35, "interface_dipole_eV": -1.57, "alignment": "straddling (type I), with the lower conduction edge in Ag₂BaGeS₄ and the higher valence edge in Ag₂BaGeS₄"}, "standard_errors": {}, "definitions": {"valence_offset_eV": "The film's valence edge less the substrate's.", "conduction_offset_eV": "The film's conduction edge less the substrate's.", "work_of_separation_J_per_m2": "The energy to part the interface into two relaxed slabs, with the film still strained.", "shortest_distance_across_A": "The shortest distance between an atom of the substrate and one of the film.", "interface_dipole_eV": "How far joining raises the film's levels against the substrate's, from where a common vacuum level puts them."}, "search": ["the learned potential PET-MAD, with D3's dispersion, relaxed 48 placings of 3 pairs of endings, and has a work of separation of 0.94 J/m² for this one", "Ag₂BaGeS₄ ends, before relaxing and in one cell of its face, in S₂, Ag₂BaGe at 1.3 Å, S₂ at 2.6 Å", "La₃TaO₇ ends, before relaxing and in one cell of its face, in O, La at 0.7 Å, La at 1.1 Å, O₃ at 1.8 Å (the cut goes through a plane of La₂, and leaves it partly filled, with La)"], "other_endings": ["in the same DFT with La₃TaO₇ ending in O, La at 0.5 Å, La at 1.0 Å, O at 1.6 Å (the cut goes through a plane of O₃, and leaves it partly filled, with O), which ranks 0.12 J/m² behind: valence offset −1.42 eV, conduction offset +1.88 eV, dipole −1.58 eV and work of separation 0.94 J/m², with a bare ionisation energy of 5.33 eV for La₃TaO₇ and O–Ag nearest across (its joined cell's furthest atom, of Ag, moved 0.86 Å; less sure, for a field in a slab)", "in the same DFT with La₃TaO₇ ending in La, LaO at 0.6 Å, O₃ at 1.1 Å, LaO₃ at 2.8 Å (the cut goes through a plane of La₂, and leaves it partly filled, with La), which ranks 0.29 J/m² behind: valence offset −1.00 eV, conduction offset +2.31 eV, dipole −1.56 eV and work of separation 0.68 J/m², with a bare ionisation energy of 4.92 eV for La₃TaO₇ and O–Ba nearest across (its joined cell's furthest atom, of Ba, moved 0.82 Å)"], "bonding": "shortest distance across 2.35 Å (O–Ag, the film's atom first); contacts within 1.17 times their covalent radii and 0.7 Å of both atoms' shortest: O–Ag 1.8 per nm² at 2.35 Å, O–Ba 1.8 per nm² at 2.53 Å, La–S 5.5 per nm² at 3.05–3.35 Å, La–Ge 1.8 per nm² at 3.59 Å", "structure": {"cell_A": [[6.813, 0.0, 0.0], [0.0, 8.001, 0.0], [0.0, 0.0, 57.6]], "symbols": "S S Ag Ag Ba Ge S S S S Ag Ag Ba Ge S S S S Ag Ag Ba Ge S S S S Ag Ag Ba Ge S S S S Ag Ag Ba Ge S S S S Ag Ag Ba Ge S S S S Ag Ag Ba Ge S S O La La O O O O O O La Ta Ta La O O O O O O O La La La La O O O O O O O La Ta Ta La O O O O O O O La La La La O O O O O O O La Ta Ta La O O O O O O La La O", "substrate_atoms": 56, "positions_from_the_learned_potential_A": [[5.57, 5.39, 7.1], [1.23, 2.61, 7.1], [3.25, 2.58, 8.5], [3.55, 5.42, 8.5], [0.0, 8.0, 8.53], [6.81, 4.0, 8.29], [5.45, 2.77, 9.63], [1.36, 5.23, 9.63], [2.09, 1.25, 10.6], [4.72, 6.75, 10.6], [0.04, 6.13, 11.83], [6.77, 1.87, 11.83], [3.41, 4.0, 11.92], [3.41, 0.0, 11.88], [2.11, 6.75, 13.17], [4.7, 1.25, 13.17], [5.52, 5.25, 13.99], [1.29, 2.75, 13.99], [3.41, 2.0, 15.29], [3.41, 6.0, 15.29], [0.0, 0.0, 15.29], [0.0, 4.0, 15.29], [5.52, 2.75, 16.58], [1.29, 5.25, 16.58], [2.11, 1.25, 17.4], [4.7, 6.75, 17.4], [0.0, 6.0, 18.69], [0.0, 2.0, 18.69], [3.41, 4.0, 18.69], [3.41, 0.0, 18.69], [2.11, 6.75, 19.99], [4.7, 1.25, 19.99], [5.52, 5.25, 20.81], [1.29, 2.75, 20.81], [3.41, 2.0, 22.1], [3.41, 6.0, 22.1], [0.0, 0.0, 22.1], [0.0, 4.0, 22.1], [5.52, 2.75, 23.39], [1.29, 5.25, 23.39], [2.11, 1.25, 24.21], [4.7, 6.75, 24.21], [0.05, 6.25, 25.48], [6.8, 1.46, 25.46], [3.39, 3.99, 25.47], [3.42, 0.01, 25.52], [2.15, 6.78, 26.85], [4.72, 1.32, 26.77], [5.66, 5.02, 27.53], [1.56, 2.46, 27.9], [3.6, 2.82, 29.22], [3.58, 5.81, 28.81], [6.51, 7.97, 28.92], [0.18, 3.87, 28.88], [5.72, 2.83, 30.41], [1.41, 5.27, 30.08], [1.35, 3.21, 50.5], [0.22, 1.75, 49.52], [3.08, 3.76, 49.25], [5.33, 3.09, 48.88], [2.73, 5.9, 48.39], [2.41, 1.57, 48.52], [1.74, 3.7, 46.99], [0.11, 6.02, 46.84], [0.12, 1.36, 47.04], [4.93, 7.6, 46.82], [2.07, 1.64, 46.6], [2.0, 5.66, 46.64], [5.75, 3.7, 46.61], [4.08, 5.45, 46.15], [4.01, 1.87, 46.22], [2.33, 7.7, 46.27], [1.82, 5.46, 44.66], [1.71, 1.91, 44.7], [5.3, 7.69, 44.66], [5.52, 3.66, 44.27], [0.82, 7.66, 44.07], [4.21, 1.66, 43.63], [4.21, 5.66, 43.63], [0.79, 3.66, 43.19], [2.9, 7.66, 42.99], [3.09, 3.66, 42.71], [6.7, 5.9, 42.49], [6.7, 1.42, 42.49], [6.1, 3.66, 40.91], [4.39, 5.9, 40.93], [4.39, 1.42, 40.94], [2.5, 7.66, 40.7], [6.34, 1.66, 40.56], [6.34, 5.66, 40.56], [3.36, 3.66, 40.42], [1.48, 5.42, 40.18], [1.48, 1.9, 40.18], [6.58, 7.66, 40.21], [5.98, 5.42, 38.62], [5.98, 1.89, 38.63], [2.77, 7.66, 38.41], [2.97, 3.66, 38.13], [5.07, 7.66, 37.92], [1.66, 1.66, 37.49], [1.65, 5.66, 37.49], [5.05, 3.66, 37.05], [0.31, 7.62, 36.8], [0.57, 3.7, 36.45], [4.14, 5.9, 36.44], [4.02, 1.47, 36.49], [3.52, 3.71, 34.83], [1.86, 5.88, 34.87], [1.79, 1.47, 34.99], [0.08, 7.74, 34.49], [3.84, 1.63, 34.5], [3.77, 5.63, 34.54], [0.91, 3.57, 34.27], [5.76, 5.38, 34.11], [5.73, 2.03, 34.37], [4.15, 7.7, 34.18], [3.51, 5.64, 32.61], [3.16, 1.81, 32.73], [0.5, 7.36, 32.21], [2.8, 7.73, 31.8], [5.71, 5.65, 31.7], [4.62, 7.18, 30.45]], "relaxed_positions_A": [[5.57, 5.39, 7.1], [1.23, 2.61, 7.1], [3.25, 2.58, 8.5], [3.55, 5.42, 8.5], [0.0, 8.0, 8.53], [6.81, 4.0, 8.29], [5.45, 2.77, 9.63], [1.36, 5.23, 9.63], [2.09, 1.25, 10.6], [4.72, 6.75, 10.6], [0.04, 6.13, 11.83], [6.77, 1.87, 11.83], [3.41, 4.0, 11.92], [3.41, 0.0, 11.88], [2.11, 6.75, 13.17], [4.7, 1.25, 13.17], [5.52, 5.25, 13.99], [1.29, 2.75, 13.99], [3.41, 2.0, 15.29], [3.41, 6.0, 15.29], [0.0, 0.0, 15.29], [0.0, 4.0, 15.29], [5.52, 2.75, 16.58], [1.29, 5.25, 16.58], [2.11, 1.25, 17.4], [4.7, 6.75, 17.4], [0.0, 6.0, 18.69], [0.0, 2.0, 18.69], [3.41, 4.0, 18.69], [3.41, 0.0, 18.69], [2.11, 6.75, 19.99], [4.7, 1.25, 19.99], [5.52, 5.25, 20.81], [1.29, 2.75, 20.81], [3.41, 2.0, 22.1], [3.41, 6.0, 22.1], [0.0, 0.0, 22.1], [0.0, 4.0, 22.1], [5.52, 2.75, 23.39], [1.29, 5.25, 23.39], [2.11, 1.25, 24.21], [4.7, 6.75, 24.21], [0.04, 6.26, 25.5], [6.81, 1.48, 25.48], [3.38, 3.99, 25.49], [3.42, 0.01, 25.52], [2.15, 6.77, 26.84], [4.72, 1.31, 26.77], [5.65, 5.03, 27.52], [1.54, 2.45, 27.86], [3.57, 2.81, 29.2], [3.57, 5.78, 28.81], [6.52, 7.98, 29.0], [0.18, 3.87, 28.88], [5.7, 2.83, 30.39], [1.43, 5.21, 30.09], [1.34, 3.22, 50.51], [0.22, 1.77, 49.54], [3.08, 3.77, 49.26], [5.32, 3.1, 48.89], [2.72, 5.91, 48.41], [2.41, 1.59, 48.54], [1.74, 3.72, 47.01], [0.11, 6.03, 46.85], [0.12, 1.37, 47.06], [4.93, 7.61, 46.83], [2.07, 1.65, 46.62], [2.0, 5.67, 46.66], [5.75, 3.72, 46.62], [4.07, 5.47, 46.16], [4.0, 1.88, 46.23], [2.33, 7.71, 46.29], [1.82, 5.48, 44.68], [1.71, 1.92, 44.72], [5.3, 7.71, 44.67], [5.52, 3.67, 44.28], [0.82, 7.67, 44.08], [4.21, 1.67, 43.65], [4.21, 5.67, 43.65], [0.79, 3.67, 43.21], [2.89, 7.67, 43.01], [3.09, 3.67, 42.72], [6.7, 5.91, 42.51], [6.69, 1.43, 42.51], [6.09, 3.67, 40.93], [4.38, 5.91, 40.95], [4.39, 1.43, 40.95], [2.5, 7.67, 40.72], [6.34, 1.67, 40.57], [6.34, 5.67, 40.57], [3.36, 3.67, 40.43], [1.47, 5.43, 40.2], [1.47, 1.91, 40.2], [6.58, 7.67, 40.22], [5.98, 5.43, 38.64], [5.98, 1.91, 38.64], [2.77, 7.67, 38.43], [2.97, 3.67, 38.14], [5.07, 7.67, 37.94], [1.65, 1.67, 37.5], [1.65, 5.67, 37.5], [5.04, 3.67, 37.07], [0.3, 7.63, 36.79], [0.57, 3.71, 36.46], [4.13, 5.92, 36.43], [4.01, 1.48, 36.48], [3.53, 3.72, 34.82], [1.86, 5.9, 34.84], [1.79, 1.47, 34.99], [0.07, 7.75, 34.49], [3.84, 1.64, 34.49], [3.77, 5.65, 34.54], [0.92, 3.57, 34.29], [5.76, 5.39, 34.09], [5.73, 2.04, 34.34], [4.15, 7.72, 34.17], [3.51, 5.65, 32.6], [3.12, 1.83, 32.73], [0.47, 7.37, 32.17], [2.78, 7.74, 31.82], [5.7, 5.64, 31.72], [4.59, 7.16, 30.42]], "largest_force_eV_per_A": 0.04}, "notes_on_the_results": {"warnings": ["La₃TaO₇'s bare levels, and so the dipole, are those of its partly filled plane, and may be far from a real surface's. So may the line-up, where the crystals hardly bond."]}, "run_times": ["structure search with the learned potential PET-MAD and D3 (122 atoms): 457 s on 16 vCPUs (AMD EPYC).", "r²SCAN+rVV10 potentials and edges of a bulk crystal in our DFT code, 2 runs (8 to 22 atoms): 5 to 7 s each on 16 vCPUs (AMD EPYC).", "HSE06 band edges of a bulk crystal in our DFT code (8 atoms): 12 s on 16 vCPUs (AMD EPYC).", "HSE06 band edges of a bulk crystal in our DFT code (22 atoms): 7 s on 60 vCPUs (AMD EPYC).", "r²SCAN+rVV10 relaxation of a slab in our DFT code, 7 runs (56 to 122 atoms): 48 to 859 s each on 16 vCPUs (AMD EPYC, Intel Xeon).", "r²SCAN+rVV10 single point of a slab in our DFT code, 7 runs (56 to 122 atoms): 62 to 526 s each on 16 vCPUs (Intel Xeon)."]}